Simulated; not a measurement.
{"material": "Fm-3m Th(100) on Ibam SiS₂(010)", "family": "metals on semiconductors and insulators", "design": {"substrate": "SiS2", "film": "Th", "fit": 1}, "method": "One abrupt interface between two stoichiometric slabs in vacuum, at 0 K, with the film strained to the substrate. Indices are on the axes of each space group's standard setting. Each crystal was relaxed beforehand in r²SCAN+rVV10 in VASP. The learned potential PET-MAD ranked its faces and endings, and with D3 chose the arrangement, and but for magnetic metals and some other magnets set the film's thinning and inner displacements and each slab's far face, which DFT holds as they are. r²SCAN+rVV10 in our DFT code (PAW, 480 eV, dipole correction) relaxed up to 6 Å on each side of the interface, and the same atoms of each slab alone, for up to three pairs of endings. The values are those of the pair with the highest work of separation less the cost of its two cuts, which is the potential's less what the bare slabs gain in DFT. Band edges are those of the unstrained bulk crystals in HSE06, plus any spin–orbit shift from r²SCAN in VASP, lined up by the atoms' potentials in each slab's middle, and followed to the interface along any field there.", "check_against_measurements": {"summary": "The barriers were compared with published measurements on 249 pairs, whatever face was measured and with a pair's two barriers related by its measured gap, and were 0.45 eV off for electrons and 0.53 for holes (root mean square), with the largest misses on wide gaps. Their differences between two substrates under one metal beat predicting none, though for electrons only narrowly without the gaps of over 5 eV, but those between two metals on one substrate didn't: they were 0.44 eV off against 0.38, though 70% of those measured at 0.2 eV or more had the right sign. The works were compared with those of 62 pairs, mostly from liquid drops on ceramics or glass and then raised by 28% (the median by which the solid metals' calculated surface energies exceed their liquids' measured surface tensions), and were 0.76 J/m² too high on average, most of all on nitrides, SiC and diamond, and their differences were worse than predicting none (1.04 against 0.54 J/m²). The dipole is unchecked. Where two metals' barriers were calculated to differ by 0.65 eV or more, the measured difference was typically a third of that, so a ranking of metals is the calculation's, and may not hold in real contacts. The 25 electron barriers that were calculated at 0.6 eV or less, with 1.5 eV or more for holes, were 0.5 eV too low on average. About a fifth of the library was added after this comparison: most of its magnets, ordered alloys and semimetals, every crystal of over 24 atoms, and those with Pr, Nd or a noble gas. Eleven electron barriers with those metals, seven of them Cr's, were then 0.77 eV off, or 0.43 without Cr on BN, which was 2.2 eV too low. Three more were stopped unfinished.", "properties": {"electron barrier": {"bar": "missed, with an error in a change of substrate of 0.63 eV, against a bar of 0.40 and 1.31 for predicting no change", "least_change_taken_as_resolved": "0.65 eV"}, "hole barrier": {"bar": "missed, with an error in a change of substrate of 0.80 eV, against a bar of 0.40 and 1.71 for predicting no change", "least_change_taken_as_resolved": "0.8 eV"}}, "failed": {"a barrier's change between two metals on one substrate": "an error of 0.44 eV, against a bar of 0.40 and 0.38 for predicting no change", "work of separation": "an error in a change of 1.04 J/m², against a bar of 0.45 and 0.54 for predicting no change"}}, "known_limit": "Against measurements of liquid metals on crystals with a gap, this method's works of separation did worse than predicting no change. They are those of ideal, clean faces, and can be many times the measured ones, above all on diamond, SiC and nitrides. Our DFT code often warns that a k-mesh, which is shifted off Γ, lacks the crystal's symmetry. For 107 bulk crystals with that warning, the HSE06 gaps were within 0.1 eV of VASP's. Its effect on the slabs is untested.", "warnings": ["Nothing tests how far the two crystals would react in time, or whether this interface could be grown. Other faces, endings or oxygen contents can give very different values."], "caution": "Some of these results are doubtful; see the notes after them.", "substrate": {"formula": "SiS2", "space_group": "Ibam", "lattice_lengths_A": [5.58, 9.494, 5.525], "face": "(010)", "cells_in_the_ending": 1, "outer_planes_before_relaxing": "S₂, Si₂ at 1.1 Å, S₂ at 2.3 Å", "on_the_relaxed_bare_face": "each element's outermost atom lies at a depth of 0.0 Å for S and 1.2 Å for Si", "hse06_gap_eV": 3.88, "r2scan_rvv10_gap_without_spin_orbit_coupling_eV": 3.13, "spin_orbit_coupling_included": false, "bare_ionisation_energy_eV": 6.88, "bare_electron_affinity_eV": 3.01}, "film": {"formula": "Th", "space_group": "Fm-3m", "lattice_lengths_A": [5.022, 5.022, 5.022], "face": "(100)", "cells_in_the_ending": 1, "outer_planes_before_relaxing": "Th, Th at 2.5 Å", "note": "The lattice lengths are the unstrained crystal's, and the bare levels the strained film's.", "bare_work_function_eV": 3.7}, "fit": "5 cells of Th(100) on 2 of SiS₂(010), with [031] along [101], in 61.6 Å² and 73 atoms; the film is strained by −0.6% and −1.6% in the plane and +2.7% along its normal", "values": {"electron_barrier_eV": 1.63, "hole_barrier_eV": 2.25, "work_of_separation_J_per_m2": 1.86, "shortest_distance_across_A": 2.72, "interface_dipole_eV": -0.94}, "standard_errors": {}, "definitions": {"electron_barrier_eV": "The substrate's conduction edge less the Fermi level.", "hole_barrier_eV": "The Fermi level less the substrate's valence edge.", "work_of_separation_J_per_m2": "The energy to part the interface into two relaxed slabs, with the film still strained.", "shortest_distance_across_A": "The shortest distance between an atom of the substrate and one of the film.", "interface_dipole_eV": "How far joining raises the film's levels against the substrate's, from where a common vacuum level puts them."}, "search": ["the learned potential PET-MAD, with D3's dispersion, relaxed 32 placings, and has a work of separation of 1.62 J/m² for this one", "SiS₂ ends, before relaxing and in one cell of its face, in S₂, Si₂ at 1.1 Å, S₂ at 2.3 Å"], "other_endings": [], "bonding": "shortest distance across 2.72 Å (Th–S, the film's atom first); contacts within 1.17 times their covalent radii and 0.7 Å of both atoms' shortest: Th–S 26.0 per nm² at 2.72–3.36 Å, Th–Si 3.2 per nm² at 3.01–3.08 Å", "structure": {"cell_A": [[5.525, 5.58, 0.0], [-5.525, 5.58, 0.0], [0.0, 0.0, 43.2]], "symbols": "S S Si Si S S S S Si Si S S S S Si Si S S S S Si Si S S S S Si Si S S S S Si Si S S S S Si Si S S S S Si Si S S Th Th Th Th Th Th Th Th Th Th Th Th Th Th Th Th Th Th Th Th Th Th Th Th Th", "substrate_atoms": 48, "positions_from_the_learned_potential_A": [[-0.0, 3.94, 7.13], [-2.76, 7.23, 7.12], [-1.38, 8.37, 8.28], [1.38, 2.79, 8.28], [-0.0, 1.63, 9.41], [2.76, 3.95, 9.42], [-2.76, 6.75, 11.99], [0.0, 4.41, 11.99], [1.38, 5.58, 13.11], [4.14, 5.58, 13.11], [2.76, 4.41, 14.24], [0.0, 1.17, 14.24], [0.0, 3.96, 16.73], [-2.76, 7.2, 16.73], [-1.38, 8.37, 17.86], [1.38, 2.79, 17.86], [0.0, 1.62, 18.99], [2.76, 3.96, 18.99], [-0.85, 7.58, 22.62], [0.39, 4.54, 21.43], [-2.89, 7.93, 23.41], [-0.63, 5.49, 23.02], [4.61, 4.85, 24.67], [1.16, 5.54, 24.46], [-0.0, 9.52, 7.13], [2.76, 7.23, 7.12], [-1.38, 2.79, 8.28], [1.38, 8.37, 8.28], [-0.0, 7.21, 9.41], [-2.77, 3.95, 9.42], [2.76, 6.75, 11.99], [0.0, 9.99, 11.99], [-4.14, 5.58, 13.11], [-1.38, 5.58, 13.11], [-2.76, 4.41, 14.24], [0.0, 6.75, 14.24], [0.0, 9.54, 16.73], [2.76, 7.2, 16.73], [-1.38, 2.79, 17.86], [1.38, 8.37, 17.86], [0.0, 7.2, 18.99], [-2.76, 3.96, 18.99], [3.4, 6.28, 21.77], [-4.15, 6.67, 22.06], [2.2, 4.62, 22.62], [-0.46, 0.9, 23.13], [-2.25, 4.46, 23.88], [-0.09, 2.26, 24.92], [-1.0, 4.61, 36.08], [0.11, 2.38, 33.7], [-0.99, 4.6, 31.25], [0.15, 2.25, 28.82], [-0.85, 4.61, 26.48], [2.32, 3.49, 36.08], [-2.1, 6.84, 33.7], [2.33, 3.48, 31.25], [-2.07, 6.84, 28.78], [2.29, 3.46, 26.22], [3.42, 6.84, 36.08], [4.53, 4.61, 33.7], [3.43, 6.83, 31.25], [-0.95, 10.12, 28.71], [3.23, 6.86, 26.3], [-4.31, 5.72, 36.08], [-3.2, 3.49, 33.7], [-4.3, 5.72, 31.25], [-3.33, 3.55, 28.7], [-3.98, 5.68, 25.83], [0.11, 7.96, 36.08], [1.22, 5.72, 33.7], [0.12, 7.95, 31.25], [1.21, 5.82, 28.87], [-0.09, 7.92, 25.66]], "relaxed_positions_A": [[-0.0, 3.94, 7.13], [-2.76, 7.23, 7.12], [-1.38, 8.37, 8.28], [1.38, 2.79, 8.28], [-0.0, 1.63, 9.41], [2.76, 3.95, 9.42], [-2.76, 6.75, 11.99], [0.0, 4.41, 11.99], [1.38, 5.58, 13.11], [4.14, 5.58, 13.11], [2.76, 4.41, 14.24], [0.0, 1.17, 14.24], [0.0, 3.96, 16.73], [-2.76, 7.2, 16.73], [-1.38, 8.37, 17.86], [1.38, 2.79, 17.86], [0.0, 1.62, 18.99], [2.76, 3.96, 18.99], [-0.36, 7.45, 23.2], [0.87, 4.56, 21.61], [-2.55, 7.65, 23.56], [-0.16, 5.33, 23.3], [4.56, 4.11, 25.94], [1.58, 5.11, 24.69], [-0.0, 9.52, 7.13], [2.76, 7.23, 7.12], [-1.38, 2.79, 8.28], [1.38, 8.37, 8.28], [-0.0, 7.21, 9.41], [-2.77, 3.95, 9.42], [2.76, 6.75, 11.99], [0.0, 9.99, 11.99], [-4.14, 5.58, 13.11], [-1.38, 5.58, 13.11], [-2.76, 4.41, 14.24], [0.0, 6.75, 14.24], [0.0, 9.54, 16.73], [2.76, 7.2, 16.73], [-1.38, 2.79, 17.86], [1.38, 8.37, 17.86], [0.0, 7.2, 18.99], [-2.76, 3.96, 18.99], [4.09, 5.76, 22.08], [-3.69, 6.73, 21.94], [2.67, 4.34, 22.81], [0.43, 0.14, 23.26], [-1.84, 4.27, 23.93], [0.02, 1.67, 24.98], [-1.02, 4.1, 36.51], [0.09, 1.87, 34.13], [-1.01, 4.09, 31.67], [0.12, 1.81, 29.21], [-0.9, 4.11, 26.73], [2.29, 2.98, 36.51], [-2.12, 6.33, 34.13], [2.31, 2.97, 31.67], [-2.2, 6.3, 29.1], [2.18, 2.81, 26.44], [3.4, 6.33, 36.51], [4.51, 4.1, 34.13], [3.41, 6.32, 31.67], [-0.89, 9.65, 28.97], [3.38, 6.5, 26.63], [-4.34, 5.21, 36.51], [-3.22, 2.98, 34.13], [-4.32, 5.21, 31.67], [-3.26, 3.02, 29.1], [-3.9, 4.95, 25.92], [0.08, 7.45, 36.51], [1.2, 5.21, 34.13], [0.1, 7.44, 31.67], [1.2, 5.2, 29.19], [-0.01, 7.17, 26.35]], "largest_force_eV_per_A": 0.075}, "notes_on_the_results": {"warnings": ["The joined cell has rearranged, moving an atom of S in SiS₂ by 3.0 Å, and another search could end elsewhere.", "The crystals have begun to react or mix, and the values include that. These atoms have lost at least half of their shortest bonds to their own crystal, and are bonded to the other: 1 Si of SiS₂ (from S to Th) and 3 S of SiS₂ (from Si to Th)."]}, "run_times": ["structure search with the learned potential PET-MAD and D3 (73 atoms): 177 s on 16 vCPUs (AMD EPYC).", "r²SCAN+rVV10 potentials and edges of a bulk crystal in our DFT code (6 atoms): 4 s on 16 vCPUs (AMD EPYC).", "HSE06 band edges of a bulk crystal in our DFT code (6 atoms): 7 s on 16 vCPUs (AMD EPYC).", "r²SCAN+rVV10 relaxation of a slab in our DFT code, 3 runs (48 to 73 atoms): 17 to 308 s each on 16 vCPUs (AMD EPYC).", "r²SCAN+rVV10 single point of a slab in our DFT code, 2 runs (48 to 73 atoms): 64 to 104 s each on 16 vCPUs (AMD EPYC, Intel Xeon).", "r²SCAN+rVV10 relaxation of a slab in our DFT code (25 atoms): 133 s on 16 vCPUs (Intel Xeon).", "r²SCAN+rVV10 single point of a slab in our DFT code (25 atoms): 58 s on 16 vCPUs (AMD EPYC)."]}